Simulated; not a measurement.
{"title": "Ag dissolved in ordered TiAlN₂", "series": ["Ag in conducting nitrides, between the sites", "Ag in conducting nitrides, on a metal's site", "Ag in conducting nitrides, on a non-metal's site", "Guests in ordered TiAlN₂, between the sites", "Guests in ordered TiAlN₂, on the Al site", "Guests in ordered TiAlN₂, on the N site", "Guests in ordered TiAlN₂, on the Ti site"], "method": "Plane-wave PAW DFT in our DFT code, in a neutral periodic cell of the ideal crystal, of fixed size, at 0 K, with no zero-point energy or spin–orbit coupling. The learned potential PET-OMat-S 1.0 proposed starting structures, and gives none of the values. r²SCAN relaxed them with quicker settings: a 2×2×2 k-mesh, a smearing of 0.2 eV, coarser grids, larger cores for a host's late metals, and plane waves that fade out around 390 eV. r²SCAN's energies are single points at those structures, on a 6×6×6 mesh (interpolated from a coarser one) with that cutoff at 510 eV and a search for lower electronic and magnetic states, and are extrapolated from a smearing of 0.1 eV to none. PBEsol, RPBE and optB86b-vdW gave single points on the coarse mesh, with spin only where r²SCAN has moments and with those structures stretched to each one's own lattice, and take r²SCAN's correction for the mesh.", "definitions": "A solution energy is that of putting one guest atom in the crystal, and is positive where that costs energy. The guest comes from face-centred cubic Ag. A removed host atom joins its own pure element (hexagonal close-packed Ti; face-centred cubic Al; N₂ gas), so energies for different sites aren't for one equilibrium. A relaxation volume is by how much the defect would swell the crystal at a fixed shape (which the bulk modulus also assumes), from the cell's pressure. The strain energy is roughly what that swelling would take off the solution energy, and hasn't been taken off.", "known_errors": "These solution energies haven't been checked against measurements. In tests, a final mesh 1.6 times as dense moved 9 solution energies by 0.03 eV on average (0.9% of their size, and 0.06 eV at most). Cells of twice the size moved 15 solution energies by 0.05 eV on average (1.4% of their size, and 0.19 eV at most). VASP in our DFT code's place moved 9 solution energies by 0.01 eV on average (0.3% of their size, and 0.03 eV at most).", "host": {"name": "ordered TiAlN₂", "structure": "rock salt with its two metals in the γ-LiFeO₂ order, as a model of the random alloy", "space_group": "I4_1/amd (141)", "r²SCAN lattice constants, Å": [4.155, 4.155, 8.316], "r²SCAN bulk modulus, GPa": 278, "supercell": "128 sites, at least 11.75 Å from their images", "formation energy, eV per atom": {"r²SCAN": -1.56, "PBEsol": -1.51, "RPBE": -1.14, "optB86b-vdW": -1.54}, "r²SCAN mean Bader charges, e": {"Ti": 1.85, "Al": 2.54, "N": -2.19}}, "sites": {"on the Ti site": {"solution energy, eV": {"against pure Ti": {"r²SCAN": 6.48, "PBEsol": 6.64, "RPBE": 6.14, "optB86b-vdW": 6.54}}, "agreement": "r²SCAN, PBEsol, RPBE and optB86b-vdW put it from 6.14 to 6.64 eV, a spread of 8% of r²SCAN's value.", "in r²SCAN": {"guest's nearest atoms' distances, Å": {"N": [2.24, 2.24, 2.24, 2.24, 2.33, 2.33], "Al": [2.9, 2.9, 2.9, 2.9]}, "guest's Bader charge, e": 0.52, "guest's Bader volume, Å³": 12.5, "guest's moment, μB": 0.0, "relaxation volume, Å³": 7.5, "those distances in the perfect crystal, Å": {"N": [2.08, 2.08, 2.08, 2.08, 2.18, 2.18]}, "guest's distance from the site, Å": 0.0, "largest move of a host atom, Å": 0.16, "strain energy of the fixed cell, eV": 0.04, "atoms around the guest (x y z from it, Å)": "N 0.00 2.24 -0.09; N 0.00 -2.24 -0.09; N 2.24 0.00 0.09; N -2.24 0.00 0.09; N 0.00 0.00 -2.33; N 0.00 0.00 2.33; Al 2.05 2.05 0.00; Al 2.05 -2.05 0.00; Al -2.05 -2.05 0.00; Al -2.05 2.05 0.00; Al 2.07 0.00 2.07; Al 0.00 2.07 -2.07; Al 0.00 -2.07 -2.07; Al -2.07 0.00 2.07; Ti 0.00 2.06 2.10; Ti 0.00 -2.06 2.10; Ti 2.06 0.00 -2.11; Ti -2.06 0.00 -2.11"}}, "on the Al site": {"solution energy, eV": {"against pure Al": {"r²SCAN": 5.31, "PBEsol": 5.39, "RPBE": 5.04, "optB86b-vdW": 5.34}}, "agreement": "r²SCAN, PBEsol, RPBE and optB86b-vdW put it from 5.04 to 5.39 eV, a spread of 7% of r²SCAN's value.", "in r²SCAN": {"guest's nearest atoms' distances, Å": {"N": [2.21, 2.22, 2.3, 2.3, 2.3, 2.3]}, "guest's Bader charge, e": 0.51, "guest's Bader volume, Å³": 12.4, "guest's moment, μB": 0.0, "relaxation volume, Å³": 8.7, "those distances in the perfect crystal, Å": {"N": [1.98, 1.98, 2.08, 2.08, 2.08, 2.08]}, "guest's distance from the site, Å": 0.01, "largest move of a host atom, Å": 0.24, "strain energy of the fixed cell, eV": 0.06, "atoms around the guest (x y z from it, Å)": "N 0.00 0.00 2.21; N 0.00 0.00 -2.22; N -2.29 0.00 -0.12; N 2.29 0.00 -0.12; N 0.00 2.30 0.10; N 0.00 -2.30 0.10; Ti -2.06 0.00 2.02; Ti 2.06 0.00 2.02; Ti -2.05 2.06 -0.01; Ti -2.05 -2.06 -0.01; Ti 2.06 2.06 -0.01; Ti 2.06 -2.06 -0.01; Ti 0.00 2.07 -2.05; Ti 0.00 -2.07 -2.05; Al 0.00 2.08 2.08; Al 0.00 -2.08 2.08; Al -2.08 0.00 -2.09; Al 2.08 0.00 -2.09"}}, "on the N site": {"solution energy, eV": {"against pure N": {"r²SCAN": 11.1, "PBEsol": 10.25, "RPBE": 9.56, "optB86b-vdW": 10.32}}, "agreement": "r²SCAN, PBEsol, RPBE and optB86b-vdW put it from 9.56 to 11.10 eV, a spread of 14% of r²SCAN's value.", "in r²SCAN": {"guest's nearest atoms' distances, Å": {"Al": [2.26, 2.3, 2.46], "Ti": [2.35, 2.35, 2.41], "N": [2.71, 2.78, 2.82, 2.82]}, "guest's Bader charge, e": -1.07, "guest's Bader volume, Å³": 17.5, "guest's moment, μB": 0.0, "relaxation volume, Å³": 17.4, "those distances in the perfect crystal, Å": {"Al": [1.98, 2.08, 2.08], "Ti": [2.08, 2.08, 2.18]}, "guest's distance from the site, Å": 0.21, "largest move of a host atom, Å": 0.38, "strain energy of the fixed cell, eV": 0.23, "atoms around the guest (x y z from it, Å)": "Al 0.00 -2.26 -0.06; Al 0.00 0.30 2.28; Ti -2.34 0.24 -0.01; Ti 2.34 0.24 -0.01; Ti 0.00 0.26 -2.39; Al 0.00 2.46 -0.04; N 0.00 -1.91 1.92; N 0.00 -1.89 -2.03; N -2.09 -1.89 -0.14; N 2.09 -1.89 -0.14; N 0.00 2.30 1.96; N -2.10 0.21 2.17; N 2.10 0.21 2.17; N -2.07 0.21 -2.22; N 2.07 0.21 -2.22; N 0.00 2.29 -2.04; N -2.11 2.29 -0.14; N 2.11 2.29 -0.14; Ti -2.07 -1.87 2.04; Ti 2.07 -1.87 2.04; Al -2.06 -1.86 -2.11; Al 2.06 -1.86 -2.11"}}, "added, as an interstitial": {"solution energy, eV": {"r²SCAN": 12.06, "PBEsol": 11.56, "RPBE": 11.16, "optB86b-vdW": 11.5}, "agreement": "r²SCAN, PBEsol, RPBE and optB86b-vdW put it from 11.16 to 12.06 eV, a spread of 7% of r²SCAN's value.", "in r²SCAN": {"form": "The guest lies off the sites, 1.49 Å from the nearest.", "guest's nearest atoms' distances, Å": {"N": [1.96, 1.96, 2.28, 2.29], "Al": [2.2, 2.2], "Ti": [2.4, 2.4]}, "guest's Bader charge, e": -0.13, "guest's Bader volume, Å³": 13.5, "guest's moment, μB": 0.0, "relaxation volume, Å³": 28.0, "atoms around the guest (x y z from it, Å)": "N -1.42 -0.55 1.24; N 1.41 -0.55 -1.24; Al 1.49 -0.79 1.40; Al -1.50 -0.78 -1.40; N 1.07 1.63 1.18; N -1.07 1.63 -1.19; Ti -1.19 1.69 1.23; Ti 1.18 1.69 -1.23; Ti 1.07 -2.55 -1.05; Ti -1.07 -2.55 1.04; N 1.07 -2.61 1.17; N -1.08 -2.61 -1.18; N 1.04 -0.52 3.13; N -1.05 -0.52 -3.13; Ti -1.09 -0.51 3.19; N 3.24 -0.52 0.94; Ti 1.08 -0.51 -3.20; N -3.24 -0.52 -0.95; Al 3.25 -0.52 -1.06; Al -3.26 -0.52 1.06", "strain energy of the fixed cell, eV": 0.59}}}, "run_times": ["r²SCAN relaxation of the perfect supercell, in our DFT code (128 atoms): 61 s on 16 vCPUs (AMD EPYC).", "r²SCAN single points at the full cutoff, on the fine mesh with a search for lower electronic states, and on the coarse mesh, in our DFT code, 7 runs (128 to 129 atoms): 822 to 1,731 s each on 16 vCPUs (AMD EPYC, Intel Xeon).", "single points in PBEsol, RPBE, optB86b-vdW, in our DFT code, 5 runs (128 to 129 atoms): 77 to 439 s each on 8 vCPUs (AMD EPYC, Intel Xeon).", "relaxations of a reference crystal or molecule in each functional, in our DFT code, 10 runs (2 to 8 atoms): 4 to 107 s each on 8 vCPUs (AMD EPYC).", "a search for single sites' forms with the learned potential PET-OMat-S 1.0, which only proposes structures, 3 runs (128 atoms): 87 to 129 s each on 4 vCPUs (AMD EPYC).", "r²SCAN relaxations of one site, in our DFT code, 3 runs (128 atoms): 62 to 113 s each on 8 vCPUs (AMD EPYC, Intel Xeon).", "a search for forms and paths with the learned potential PET-OMat-S 1.0, which only proposes structures (129 atoms): 1,578 s on 8 vCPUs (AMD EPYC).", "a stretch of the search for the lowest path, which is many r²SCAN relaxations and elastic bands, in our DFT code (129 atoms): 1,435 s on 16 vCPUs (AMD EPYC).", "single points in HSE06, in our DFT code (129 atoms): 39 s on one H200."]}